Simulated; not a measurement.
{"material": "Pm-3m LaMg(100) on I4₁/a BaAu₂O₄(110)", "family": "metals on semiconductors and insulators", "design": {"substrate": "BaAu2O4", "film": "LaMg", "fit": 1}, "method": "Our DFT code. r²SCAN+rVV10 with PAW at 480 eV and a dipole correction, on two stoichiometric slabs that meet at one interface, in vacuum. A metal's slab is about 12 Å thick, and another's about 18 to 22 Å, or less in the densest crystals. The learned potential PET-MAD, with D3, thins the strained film, relaxes each slab's far face, and searches the placings of a few stored endings. It moves a magnetic metal, and some other magnets, only as a whole, and those thin as a usual metal does. For up to three pairs of endings, DFT then relaxes up to 6 Å on each side of the interface, with the rest of the film rigid, and the same atoms of each slab alone. The values are those of the pair with the highest work of separation less the cost of its two cuts, which is the potential's less what the bare slabs gain in DFT. Band edges are the unstrained bulk crystals' in HSE06, plus spin–orbit shifts from r²SCAN in VASP where an element is as heavy as Cu (in a magnet, only with Se, Br, Te or I). They are lined up by the atoms' potentials in each slab's middle, and followed to the interface along any field there. Where a metal's carriers enter r²SCAN's own bands, they are read just behind the relaxed atoms. The crystals were relaxed once beforehand in VASP's r²SCAN+rVV10, and PET-MAD ranked their faces.", "check_against_measurements": {"summary": "The barriers were compared with published measurements on 249 pairs, whatever face was measured and with a pair's two barriers related by its measured gap, and were 0.45 eV off for electrons and 0.53 for holes (root mean square), with the largest misses on wide gaps. Their differences between two substrates under one metal beat predicting none, though for electrons only narrowly without the gaps of over 5 eV, but those between two metals on one substrate didn't: they were 0.44 eV off against 0.38, though 70% of those measured at 0.2 eV or more had the right sign. The works were compared with those of 62 pairs, mostly from liquid drops on ceramics or glass and then raised by 28% (the median by which the solid metals' calculated surface energies exceed their liquids' measured surface tensions), and were 0.76 J/m² too high on average, most of all on nitrides, SiC and diamond, and their differences were worse than predicting none (1.04 against 0.54 J/m²). The dipole is unchecked. Where two metals' barriers were calculated to differ by 0.65 eV or more, the measured difference was typically a third of that, so a ranking of metals is the calculation's, and may not hold in real contacts. The 25 electron barriers that were calculated at 0.6 eV or less, with 1.5 eV or more for holes, were 0.5 eV too low on average. About a fifth of the library was added after this comparison: most of its magnets, ordered alloys and semimetals, every crystal of over 24 atoms, and those with Pr, Nd or a noble gas. Eleven electron barriers with those metals, seven of them Cr's, were then 0.77 eV off, or 0.43 without Cr on BN, which was 2.2 eV too low. Three more were stopped unfinished.", "properties": {"electron barrier": {"bar": "missed, with an error in a change of substrate of 0.63 eV, against a bar of 0.40 and 1.31 for predicting no change", "least_change_taken_as_resolved": "0.65 eV"}, "hole barrier": {"bar": "missed, with an error in a change of substrate of 0.80 eV, against a bar of 0.40 and 1.71 for predicting no change", "least_change_taken_as_resolved": "0.8 eV"}}, "failed": {"a barrier's change between two metals on one substrate": "an error of 0.44 eV, against a bar of 0.40 and 0.38 for predicting no change", "work of separation": "an error in a change of 1.04 J/m², against a bar of 0.45 and 0.54 for predicting no change"}}, "known_limit": "Against measurements of liquid metals on crystals with a gap, this method's works of separation did worse than predicting no change. They are those of ideal, clean faces, and can be many times the measured ones, above all on diamond, SiC and nitrides. Our DFT code often warns that a k-mesh, which is shifted off Γ, lacks the crystal's symmetry. For 107 bulk crystals with that warning, the HSE06 gaps were within 0.1 eV of VASP's. Its effect on the slabs is untested.", "no_result": "In the learned potential PET-MAD the two crystals' atoms mix at once, so the search found no abrupt interface.", "run_times": ["r²SCAN+rVV10 potentials and edges of a bulk crystal in our DFT code (14 atoms): 7 s on 16 vCPUs (AMD EPYC).", "HSE06 band edges of a bulk crystal in our DFT code (14 atoms): 18 s on 16 vCPUs (Intel Xeon)."]}